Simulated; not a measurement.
{"material": "amorphous Sb₁₄Ge₁₂Se₅₉.₂S₁₄.₈", "family": "chalcogenide glasses", "design": {"Ge": 12, "As": 0, "Sb": 14, "Si": 0, "Ga": 0, "chalcogens": {"Se": 80, "S": 20}}, "nominal_atomic_percent": {"Sb": 14, "Ge": 12, "Se": 59.2, "S": 14.8}, "method": "One small cell of this glass. Two learned potentials were used, both NEPs fitted to r²SCAN-D3. The second is the first, fitted further with 1,739 structures of Sb with S, Se or Te. The second quenched this cell from the melt, at the density of its own larger glasses. The first's quench, which is also among the runs, only gave the glass's own record its density. r²SCAN-D3 in the DFT code relaxed the atoms without spin, with the volume held, and HSE06 was run on the result. A gap lies between a cell's highest filled and lowest empty levels at Γ. The gap without tail states leaves about four orbitals per hundred atoms out of each band. The formation energy is from the elements' crystals, with no correction. The quench is many orders of magnitude faster than any real melt's, and the glass has no hydrogen or pores, so a deposited film may be denser or lighter. This composition may crystallise or unmix when it is really melted. The potentials' structures are approximate, which can leave the gaps a little too narrow, and the second's haven't been compared with measurements.", "check_against_measurements": "None of these values has been checked against measurements.", "atoms_in_the_cell": {"Ge": 10, "S": 12, "Sb": 12, "Se": 49}, "shows_crystalline_order": false, "formation_energy_ev_per_atom": -0.126, "r2scan_gap_ev": null, "r2scan_gap_without_tail_states_ev": 1.703, "hse06_gap_ev": null, "hse06_gap_without_tail_states_ev": 2.246, "relaxation": {"converged": true, "largest_force_left_ev_per_angstrom": 0.026}, "structure_from_the_learned_potential": {"cubic_cell_side_angstrom": 13.782, "positions_angstrom": {"Ge": [[0.656, 0.442, 13.432], [4.724, 12.7, 12.118], [4.966, 4.019, 8.303], [13.393, 8.371, 3.434], [13.121, 6.86, 10.7], [4.792, 6.524, 13.539], [11.743, 10.486, 2.082], [9.034, 10.708, 0.061], [6.926, 2.793, 5.993], [5.419, 4.393, 2.647]], "S": [[0.193, 10.229, 2.277], [6.361, 5.693, 12.198], [9.524, 13.548, 8.824], [0.547, 4.743, 5.55], [1.207, 8.053, 10.772], [4.922, 2.327, 6.852], [1.088, 4.764, 7.531], [5.959, 2.939, 1.069], [5.193, 11.654, 4.012], [11.258, 10.871, 13.73], [4.893, 13.665, 4.044], [8.335, 3.294, 7.668]], "Sb": [[1.731, 7.832, 13.166], [6.906, 7.008, 7.118], [11.504, 4.2, 2.852], [8.29, 2.281, 1.601], [9.105, 9.837, 8.98], [2.825, 1.321, 10.31], [5.682, 11.123, 1.6], [12.935, 3.629, 8.627], [2.446, 5.91, 4.386], [7.907, 7.565, 11.809], [11.305, 2.644, 13.041], [0.371, 12.214, 5.442]], "Se": [[0.175, 0.989, 1.923], [2.081, 1.248, 5.546], [8.906, 1.72, 12.91], [5.321, 0.636, 10.618], [11.651, 1.711, 1.778], [11.603, 7.467, 12.44], [7.838, 0.839, 4.947], [2.461, 9.343, 5.307], [4.429, 6.114, 7.336], [11.069, 8.397, 2.962], [13.625, 4.561, 10.957], [12.57, 0.615, 11.978], [11.658, 12.971, 8.758], [3.218, 9.387, 7.546], [12.116, 7.439, 8.619], [1.416, 11.952, 13.539], [10.476, 3.52, 5.167], [11.664, 11.456, 5.506], [4.159, 8.719, 12.895], [11.728, 10.715, 9.323], [0.916, 12.15, 8.007], [8.231, 8.483, 0.454], [7.125, 4.154, 9.345], [8.34, 11.806, 11.811], [2.731, 5.425, 13.211], [10.169, 1.222, 5.287], [13.518, 0.954, 5.597], [0.688, 6.461, 2.503], [3.226, 11.72, 7.86], [3.369, 3.862, 10.008], [9.685, 8.637, 6.689], [11.088, 5.386, 8.1], [5.486, 6.681, 2.031], [6.509, 8.82, 8.898], [2.394, 1.917, 12.818], [4.904, 13.384, 0.584], [6.36, 8.531, 5.044], [2.751, 0.201, 3.466], [2.523, 11.912, 11.462], [11.041, 12.327, 3.431], [0.241, 8.598, 5.74], [8.277, 9.879, 5.252], [8.365, 12.024, 7.751], [6.206, 10.826, 11.737], [9.322, 4.688, 1.554], [6.969, 4.628, 4.47], [3.237, 3.735, 3.234], [8.125, 11.995, 1.834], [9.954, 5.923, 11.802]]}}, "structure_relaxed_by_dft": {"cubic_cell_side_angstrom": 13.782, "positions_angstrom": {"Ge": [[0.486, 0.249, 13.137], [4.973, 12.784, 12.33], [4.88, 3.961, 8.185], [0.052, 8.285, 3.4], [13.088, 6.795, 10.366], [4.814, 6.64, 13.555], [12.007, 10.518, 2.536], [9.172, 10.715, 0.455], [6.921, 2.629, 5.91], [5.493, 4.469, 2.67]], "S": [[0.467, 10.2, 2.328], [6.526, 5.957, 12.289], [7.949, 13.316, 9.166], [0.468, 4.881, 5.205], [1.303, 7.752, 10.502], [4.914, 2.229, 6.768], [0.898, 4.687, 7.245], [6.129, 3.274, 0.897], [5.197, 11.888, 4.128], [11.391, 10.873, 0.392], [4.619, 0.047, 4.12], [8.352, 3.117, 7.586]], "Sb": [[1.668, 7.64, 12.958], [6.919, 6.782, 7.059], [11.887, 3.698, 2.666], [8.389, 2.586, 1.486], [8.672, 9.844, 8.798], [2.999, 1.25, 10.304], [5.809, 11.194, 1.77], [12.573, 3.709, 8.051], [2.555, 5.917, 4.303], [8.057, 7.868, 12.039], [11.368, 2.466, 13.007], [0.103, 12.061, 6.204]], "Se": [[0.072, 0.684, 1.699], [1.341, 1.581, 4.891], [8.882, 1.876, 12.783], [5.454, 0.964, 11.12], [11.526, 1.193, 1.715], [11.756, 7.411, 12.257], [7.847, 0.753, 4.788], [2.793, 9.919, 4.897], [4.384, 6.044, 7.203], [11.488, 8.285, 3.317], [13.197, 4.402, 10.459], [12.271, 0.3, 11.878], [10.046, 0.296, 9.129], [4.028, 9.85, 6.883], [12.291, 7.539, 8.252], [1.433, 11.833, 13.224], [10.714, 3.352, 4.983], [11.382, 11.834, 6.743], [4.003, 8.799, 12.985], [11.295, 12.111, 9.18], [0.942, 11.267, 8.569], [8.386, 8.503, 0.792], [7.094, 4.116, 9.14], [8.654, 11.689, 12.104], [2.903, 5.331, 13.127], [10.082, 1.158, 5.474], [0.682, 0.711, 6.997], [1.004, 6.447, 2.274], [3.168, 11.756, 7.979], [3.304, 3.817, 9.883], [9.516, 8.657, 6.597], [10.969, 5.723, 7.606], [5.448, 6.778, 2.081], [6.445, 8.45, 8.97], [2.061, 1.922, 12.652], [4.867, 13.398, 0.808], [6.182, 8.247, 4.997], [2.388, 13.698, 3.669], [2.895, 11.884, 11.403], [11.392, 12.255, 3.88], [0.968, 8.484, 5.608], [8.165, 9.607, 4.953], [7.73, 11.899, 7.494], [6.449, 10.926, 11.855], [9.926, 4.74, 1.374], [7.149, 4.505, 4.416], [3.381, 3.656, 3.219], [8.242, 12.003, 2.207], [9.919, 6.049, 11.691]]}}, "notes_on_the_results": {"why_null": "Values of r2scan_gap_ev and hse06_gap_ev that aren't known to be sound are left out."}, "run_times": ["the first learned potential's quench at 0.5 K/ps in LAMMPS, 4 melts to a run, 4 runs (399 to 400 atoms): 5,965 to 6,390 s each on 4 vCPUs (AMD EPYC).", "the second learned potential's quench at 0.5 K/ps in LAMMPS, 16 melts to a run: 10,046 s on 16 vCPUs (AMD EPYC).", "the second learned potential's quench of small cells in LAMMPS, 6 cells to a run: 103 s on 8 vCPUs (AMD EPYC).", "r²SCAN-D3 relaxation of the atoms in the DFT code, 6 cells to a run: 506 s on 16 vCPUs (Intel Xeon).", "HSE06 single point, 6 cells to a run: 271 s on 16 vCPUs (Intel Xeon).", "r²SCAN-D3 single point, 6 cells to a run: 100 s on 16 vCPUs (Intel Xeon)."]}